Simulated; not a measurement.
{"reaction": "HfI4 + HBr → HfBrI3 + HI", "what": "Protolysis in the gas: the Br of HBr takes the place of I on Hf, and that leaves with its H.", "about": "One reaction of two uncharged molecules in the gas. The first is a precursor for atomic layer or chemical vapour deposition, a fragment of one or the product of its earlier exchanges, and the other a co-reactant, etchant, by-product or radical that it may meet. Such reactions run where doses overlap, and are only analogues of those on a surface. The reaction was listed by rule, so the same pair may react faster in another way, and its molecules may never have been made. Each is taken as a monomer, though some, such as BH3 and many of Al's, dimerise. Formulas show which atoms are joined, and no multiple bonds.", "method": {"program": "PySCF 2.15.1, in Gaussian basis sets with density fitting. Elements beyond Kr have scalar-relativistic core potentials, and lighter ones no relativity.", "search": "The learned potential OrbMol-v2 searched each molecule's shapes, conformers and spins. It sought the path from random guesses with the bonds half made, and by drawing the free molecules together, and followed each saddle down on both sides. Isomers of one complex are taken to interconvert freely.", "structures": "The lowest few forms of each molecule and the lowest path's saddles were relaxed in ωB97X-D3(BJ), in def2-TZVP with def2-SVP on C and H. So were that path's intermediates, and the reactants' complex and the deepest one where the potential binds them by over 34 kJ/mol, in one whole spin. That functional also gave the harmonic vibrations (by finite differences), the dipoles, the Mayer bond orders and the Hirshfeld charges, whose free atoms are spherical, spin-restricted Hartree–Fock ones.", "energies": "Single points on those structures in def2-TZVPD, with no counterpoise correction. ωB97M-V is the main method, and each molecule has the spin that is lowest in it. Open shells are unrestricted, and so is a singlet saddle, pair's complex or molecule with a partly filled d shell, where ωB97X-D3(BJ) finds that lower. Those states were tested for stability only in that functional, from which the others start. The d⁰ molecules of Cr, Ru and Os were tested too, unless a doubt says otherwise, but are taken as open shells only where all four functionals prefer that by 8 kJ/mol or more, since exact exchange favours it. Other singlet molecules are restricted and untested. r²SCAN has no exact exchange, and usually puts barriers too low. Spin–orbit coupling is left out, but for the levels of free O, OH and halogen atoms, which are from separate first-order PBE0 runs in our DFT code.", "CCSD(T)": "On restricted Hartree–Fock orbitals with a frozen core, in def2-TZVPP, plus MP2's change on going to def2-QZVPP. It isn't extrapolated to a complete basis. Transition metals' outer s and p shells, and the d shells of Ga to Br and In to I, are correlated in these valence bases with no counterpoise correction, which overbinds their saddles and complexes (by up to 26 kJ/mol, or 39%, in a few tests in MP2).", "thermal_terms": "Ideal gases at 1 bar, of rigid rotors with unscaled harmonic vibrations, each in one conformer. The entropy of modes under about 100 cm⁻¹ is damped by Grimme's formula. All the methods share these terms.", "rates": "Transition-state theory from the free reactants over each saddle, with Eckart's tunnelling. That is in series with their meeting, as hard spheres 5 Å across, and with the products' parting, by detailed balance with such a meeting (or for a single product, with its falling apart at kT/h). They're forward rates, in the limit of high pressure, with any complex in a steady state. An error of 10 kJ/mol changes one eightfold at 300 °C. The shared entropies' error can be tenfold too, and isn't in the spread."}, "known_errors": ["Against measurements on small molecules, ωB97M-V missed three of our five marks. Its reaction enthalpies are off by 7 kJ/mol on average (8%) in 27 cases with no transition metal, which passed, and by 20 (24%) in 14 with one, which missed. Its 16 rates of abstraction are off threefold on average, which passed. Its 12 other rates are off twentyfold, and their changes between like cases by 106%, which missed. The worst are its only two of transition metals: Ti(NMe2)4 with NH3 is ten million times too slow, for no known reason, and Fe(CO)4 with H2, which changes spin, 20,000 times too fast. Its 20 activation energies are off by 7 kJ/mol (42%), which missed. In that order CCSD(T), which lacks that Ti case, is off by 6%, 16%, elevenfold, eightfold and 21%. Four more cases have no calculated rate. Nearly all the rates are of silanes and germanes, and none is of Mo, W, Ru, Rh or Ir, nor of an exchange between centres, a silylation, an addition to an oxo or a transfer of O.", "In 47 random cases with a rate, most of them small, a separate search from other random starts gave one over ten times higher in 1 (2%), by 300,000 times, and over ten times lower in 2.", "DFT refines only the potential's lowest saddle for a stage, unless that fails. "], "molecules": {"HfI4": {"spin": "singlet", "reacting_bonds": ["Hf–I 2.64 Å, order 1.26"], "charges_e": ["Hf +0.39"], "dipole_D": 0.0, "symmetry_number": 12}, "HBr": {"spin": "singlet", "reacting_bonds": ["H–Br 1.42 Å, order 0.99"], "dipole_D": 0.95, "symmetry_number": 1}, "HfBrI3": {"spin": "singlet", "reacting_bonds": ["Hf–Br 2.45 Å, order 1.19"], "charges_e": ["Hf +0.42"], "dipole_D": 0.33, "symmetry_number": 3}, "HI": {"spin": "singlet", "reacting_bonds": ["H–I 1.61 Å, order 0.99"], "dipole_D": 0.51, "symmetry_number": 1}}, "reaction_enthalpy_at_298_K_kJ_mol": {"ωB97M-V": -15.9, "PW6B95-D3(BJ)": -12.3, "PBE0-D3(BJ)": -12.0, "r²SCAN-D4": -15.3, "CCSD(T)": -11.3, "range": "4.6 kJ/mol, 34% of their mean size", "signs": "agree"}, "of_which_zero_point_kJ_mol": -1.4, "reaction_entropy_at_298_K_J_mol_K": 13.9, "ωB97M-V_reaction_free_energy_at_1_bar_kJ_mol": {"100 °C": -21.2, "200 °C": -22.6, "300 °C": -24.1, "400 °C": -25.6}, "paths": [{"whole_spin": "singlet", "tries": 192, "path": "The lowest found. A lower one may exist.", "stages": [{"saddle_between": "the reactants' complex and the products' complex, by descents in DFT", "imaginary_mode_cm-1": "401i", "enthalpy_over_the_free_reactants_at_298_K_kJ_mol": {"ωB97M-V": 28.5, "PW6B95-D3(BJ)": 16.9, "PBE0-D3(BJ)": 9.8, "r²SCAN-D4": 11.2, "CCSD(T)": 22.6, "range": "18.7 kJ/mol, 105% of their mean size", "signs": "agree"}, "of_which_zero_point_kJ_mol": -5.1, "entropy_at_298_K_J_mol_K": -123.1, "parting": ["Hf–I 2.90 Å, order 0.64", "H–Br 1.73 Å, order 0.41"], "forming": ["Hf–Br 2.69 Å, order 0.65", "H–I 1.85 Å, order 0.52"], "other_bonds_between_the_two": ["I–Br 3.42 Å, order 0.12"], "charge_on_the_first_reactants_atoms_e": -0.01, "structure_Å": "Hf 0.00 0.00 0.00; I 2.07 -0.83 1.39; I -1.87 -1.88 0.24; I 0.65 -0.49 -2.54; I -1.43 1.46 2.05; Br 0.50 2.59 -0.53; H -0.43 2.52 0.92"}]}], "rates": {"°C": [100, 200, 300, 400], "log10_rate_constant_cm3_per_molecule_and_s": {"ωB97M-V": [-16.8, -15.8, -15.1, -14.6], "PW6B95-D3(BJ)": [-15.2, -14.5, -14.1, -13.7], "PBE0-D3(BJ)": [-14.2, -13.7, -13.4, -13.2], "r²SCAN-D4": [-14.4, -13.9, -13.5, -13.3], "CCSD(T)": [-16.0, -15.2, -14.6, -14.2], "range": [2.6, 2.1, 1.7, 1.4]}, "ωB97M-V_log10_chance_per_collision": [-7.2, -6.3, -5.6, -5.2], "ωB97M-V_limited_at_300_°C_by": "a saddle", "ωB97M-V_tunnelling_factor_at_the_highest_saddle": [1.1, 1.1, 1.0, 1.0]}, "run_times": ["search over shapes, conformers and spins, with the learned potential OrbMol-v2, 4 runs (2 to 5 atoms): 7 to 18 s each on 4 vCPUs (AMD EPYC, Intel Xeon).", "ωB97X-D3(BJ) relaxations and vibrations, and single points in four functionals, in PySCF, 2 runs (5 atoms): 308 to 516 s each on 8 vCPUs (AMD EPYC).", "ωB97X-D3(BJ) relaxations and vibrations, and single points in four functionals, in PySCF, 2 runs (2 atoms): 10 to 11 s each on 4 vCPUs (AMD EPYC).", "search for a reaction's path, with the learned potential OrbMol-v2, 2 runs (7 atoms): 101 to 189 s each on 16 vCPUs (AMD EPYC, Intel Xeon).", "ωB97X-D3(BJ) saddle search and vibrations, and single points in four functionals, in PySCF (7 atoms): 2,296 s on 8 vCPUs (AMD EPYC).", "CCSD(T) in a triple-zeta basis, and MP2 in that and a quadruple-zeta one, in PySCF (7 atoms): 5,203 s on 32 vCPUs (AMD EPYC).", "CCSD(T) in a triple-zeta basis, and MP2 in that and a quadruple-zeta one, in PySCF, 2 runs (5 atoms): 1,367 to 1,683 s each on 16 vCPUs (AMD EPYC, Intel Xeon).", "CCSD(T) in a triple-zeta basis, and MP2 in that and a quadruple-zeta one, in PySCF, 2 runs (2 atoms): 5 to 6 s each on 4 vCPUs (AMD EPYC)."]}